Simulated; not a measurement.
{"series": "Adsorption of aniline on amorphous HfO₂, beyond DFT", "what_changes": "how the surface is ended", "about": "These values are gathered from the members' own records, and the series may have further members that aren't given here. A pair of members is compared in the methods that have both. The methods disagree on it if two put it in opposite orders, each by more than any stated margin, and it's otherwise too close to tell if one is within that margin. Signs are counted likewise. A percentage is null where the mean size is within the margin. Agreement between methods doesn't show that they're right.", "quantities": [{"quantity": "adsorption energy, in eV", "methods_and_checks": ["Plane-wave PAW DFT, with one adsorbate in a periodic slab's cell. A learned potential proposed the poses, r²SCAN+rVV10 relaxed the best, and the other functionals took its lowest structure, which they relaxed again on metals and left as it was elsewhere, so another form may be lower in them. Each value is for the lowest structure found in which the adsorbate stays whole, counted from the clean slab and the free adsorbate, and is negative for binding. A member that reacted in every start, or in effect in its lowest structure, is missing. Reactions weren't searched for and no barrier was calculated, so a member with no remark on a lower product may be only metastable too. Members can also differ in their cell, as each one's coverage shows, and unlike surfaces in their slab's thickness and in how fully they're ended. The methods beyond DFT are single points on r²SCAN+rVV10's structures. The RPA takes the whole slab and PBEsol's orbitals, and rSE adds renormalised single excitations. A CCSD(T)-corrected value is RPA+rSE's on the slab, or failing that r²SCAN+rVV10's, plus CCSD(T)'s difference from it on a capped cluster."], "members": [{"member": "amorphous HfO₂ with 6.7 F per nm²", "note": "0.8 per nm²; N bonded to the surface's Hf at 2.47 Å, reaching below the outermost atoms; counted from a metastable form of the clean slab; in r²SCAN+rVV10 its class is unchecked against measurements; in RPA+rSE its class is unchecked against measurements", "RPA+rSE": -1.6, "RPA": -1.44, "r²SCAN+rVV10": -1.63, "rev-vdW-DF2": -1.33, "RPBE-D3": -1.31, "HSE06-D3": -1.67, "ωB97M-V": -1.71}, {"member": "amorphous HfO₂ with 6.7 OH per nm²", "note": "0.8 per nm²; N bonded to the surface's Hf at 2.46 Å, hydrogen-bonded, reaching below the outermost atoms; in r²SCAN+rVV10 its class is unchecked against measurements; in RPA+rSE its class is unchecked against measurements", "RPA+rSE": -1.38, "RPA": -1.16, "r²SCAN+rVV10": -1.37, "rev-vdW-DF2": -1.15, "RPBE-D3": -1.23, "HSE06-D3": -1.51, "ωB97M-V": -1.47}], "agreement": {"margin": 0.05, "all methods": {"on_each_member's_sign": {"agree": 2, "disagree": 0}, "on_each_pair's_order": {"agree": 1, "disagree": 0}}, "RPA against RPA+rSE": {"on_each_member's_sign": {"agree": 2, "disagree": 0}, "on_each_pair's_order": {"agree": 1, "disagree": 0}, "mean_difference": 0.19, "mean_absolute_difference_as_percent_of_the_mean_size": 12.8, "mean_absolute_difference_in_changes_between_members_as_percent_of_their_mean_size": 27.3}, "r²SCAN+rVV10 against RPA+rSE": {"on_each_member's_sign": {"agree": 2, "disagree": 0}, "on_each_pair's_order": {"agree": 1, "disagree": 0}, "mean_difference": -0.01, "mean_absolute_difference_as_percent_of_the_mean_size": 1.3, "mean_absolute_difference_in_changes_between_members_as_percent_of_their_mean_size": 18.2}, "rev-vdW-DF2 against RPA+rSE": {"on_each_member's_sign": {"agree": 2, "disagree": 0}, "on_each_pair's_order": {"agree": 1, "disagree": 0}, "mean_difference": 0.25, "mean_absolute_difference_as_percent_of_the_mean_size": 16.8, "mean_absolute_difference_in_changes_between_members_as_percent_of_their_mean_size": 18.2}, "RPBE-D3 against RPA+rSE": {"on_each_member's_sign": {"agree": 2, "disagree": 0}, "on_each_pair's_order": {"agree": 1, "disagree": 0}, "mean_difference": 0.22, "mean_absolute_difference_as_percent_of_the_mean_size": 14.8, "mean_absolute_difference_in_changes_between_members_as_percent_of_their_mean_size": 63.6}, "HSE06-D3 against RPA+rSE": {"on_each_member's_sign": {"agree": 2, "disagree": 0}, "on_each_pair's_order": {"agree": 1, "disagree": 0}, "mean_difference": -0.1, "mean_absolute_difference_as_percent_of_the_mean_size": 6.7, "mean_absolute_difference_in_changes_between_members_as_percent_of_their_mean_size": 27.3}, "ωB97M-V against RPA+rSE": {"on_each_member's_sign": {"agree": 2, "disagree": 0}, "on_each_pair's_order": {"agree": 1, "disagree": 0}, "mean_difference": -0.1, "mean_absolute_difference_as_percent_of_the_mean_size": 6.7, "mean_absolute_difference_in_changes_between_members_as_percent_of_their_mean_size": 9.1}}}]}